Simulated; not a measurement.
{"property": "local vibrational modes of a defect", "host": "wurtzite GaN", "formula": "GaN", "defect": "Al on a site of Ga paired with a vacancy of Ga", "symbol": "Al_Ga–v_Ga", "charge": "-2", "space_group_of_the_host": "P6_3mc", "series": ["Local modes of Al on a site of Ga paired with another defect, in wurtzite GaN", "Local modes of Al_Ga–v_Ga in wurtzite GaN, by charge", "Local modes of Al_Ga–v_Ga(-2) across hosts"], "method": "Every value is calculated by DFT, and not measured, in the plane-wave PAW program VASP 6.6.1, and is in the meta-GGA r²SCAN unless it's under another method's name. The cell has 72 sites, on the lattice of r²SCAN in our DFT code, with one mean-value k-point, a cutoff of 500 eV and the PAW files Al, Ga_d_GW and N_GW_new. Its charge has a uniform background, and its forces no correction for that. Each run began with a rough one in PBEsol, from neutral atoms, whose mismatch in charge can set off a BRMIX warning there. The form and spin that it starts from were the lowest at this charge in HSE06, in a search of many sites, shapes and spins in our DFT code, on an earlier build, in which this charge is stable for some Fermi levels. That leaves out states whose carrier spreads into the host's bands. Such a search misses a lower form in about 4% of cases. r²SCAN relaxed that start, and moved the light atom (Al#1) by ±0.02 Å along three axes. The other force constants began as the perfect supercell's in r²SCAN, with guessed springs for new bonds. Those that a local mode needs were then calculated, by further moves along it, until at least 95% of it lay along calculated moves. That analysis is by our own code. To compare methods, the screened hybrid HSE06 and the GGAs PBEsol and RPBE were each set to relax the defect in that cell, and to move it there along the highest of those modes, up to three (only the highest of a degenerate set), allowing for a small change in their shape. All keep that one lattice. Each method's own would change its values. There is no dispersion term, spin–orbit coupling, temperature or zero-point expansion of the lattice.", "lab_check": "For modes of heavier atoms, r²SCAN passed a check against 45 measured lines in semiconductors, with none in an oxide. It found no mode for one. Its harmonic values of the rest were 2.0% off on average and 9% at worst, and its changes between defects in one host were 8% off, with the right sign in 269 of the 270 that were over 3%. HSE06 was about 2% off, and PBEsol and RPBE 3 to 4% too low. Over both H and heavier atoms, 45 isotope shifts were 4.6% off. Most of the measured lines were read in abstracts, reviews and tables, and no mode in a gap of the host's bands was among them.", "known_error": "In 95 defects in oxides, nitrides and other crystals with wide gaps, a cell of about twice this size changed local modes by 0.5% on average and 2.6% at most, but for one that relaxed otherwise. A 2×2×2 k-mesh changed those of about 120 defects by 0.2% on average and 3% at most. Harder PAW files at 950 eV changed 115 defects' modes by 0.5% on average and 7% at most. Moving every atom changed three defects' by at most 0.2%. A mode near a band's edge can count as local in one cell and not in another, and one can be missed if it's weakly localised, above all in a gap, or if it lies mostly on a displaced neighbour. Under 1,000 cm⁻¹ HSE06's values, which come from its forces, are now and then rough. ", "definitions": "A local mode here lies outside the perfect crystal's phonon bands (over 1% above their top, or in a gap and 2.5% clear of them), and has at least 30% of its kinetic energy on the light atoms and their neighbours. The defect's other atoms may have modes of their own, which are given apart, and only where they were calculated and lie over 2% above the bands. The point group is that of the atoms within about 3 Å of the defect, to 0.05 Å. Modes that it makes degenerate are given as one, at their mean, since the cell's shape and its k-points can split them, and can lower the point group too. Wavenumbers are harmonic unless they're called anharmonic, and are for each element's commonest isotope. Whether a mode shows in infrared absorption or Raman scattering isn't calculated. A light atom's force constants and own wavenumbers are with every other atom held, along its three principal axes, and aren't lines of a spectrum. Its quartiles are those of the wavenumbers among which its kinetic energy along that axis is shared once all atoms move. Inside the host's bands these are rough, since they rest mostly on the perfect crystal's force constants, and are no sharp lines. A small v is a vacancy.", "notes": ["PBEsol has no values, as by our test it relaxed to another structure, or put the unpaired electrons elsewhere.", "RPBE has no values, as by our test it relaxed to another structure, or put the unpaired electrons elsewhere."], "structure_in_r²SCAN": {"shape": "One Al lies on a 4-fold site of Ga, with 4 N at 1.80 to 1.92 Å. A 4-fold site of Ga is empty, 3.17 Å from the Al.", "point_group": "C1", "atoms_Å": {"Al#1": "0.000 0.000 0.000", "N#2": "1.508 -0.727 -0.667", "N#3": "-1.575 -0.872 -0.613", "N#4": "-0.032 0.018 1.909", "N#5": "-0.050 1.821 -0.598", "N#6": "1.551 -2.762 2.101", "N#7": "3.280 -3.758 -0.682", "Ga#8": "1.567 -0.919 -2.518", "Ga#9": "3.108 -0.049 -0.001", "Ga#10": "1.558 -0.953 2.546", "Ga#11": "-1.605 -2.701 0.037", "N#12": "-0.204 -3.768 -0.706"}, "largest_force_left_eV/Å": 0.005}, "electrons_in_r²SCAN": {"net_spin_μB": 1, "moments_in_the_atoms'_spheres_μB": {"N#7": 0.05, "N#12": 0.54}, "least_gap_within_one_spin_at_the_k_point_eV": 0.32, "energies_of_other_net_spins_above_it_unrelaxed_eV": {"3 μB": 2.88}}, "top_of_the_host's_phonon_bands_in_r²SCAN": "742 cm⁻¹, from the force constants of a perfect cell of 156 sites. Those lack the long-range field of the longest longitudinal optical waves, which may lie higher, or in a gap. Without that field a gap among the optical bands can also close, and a mode in it then isn't listed.", "local_modes": [{"r²SCAN_wavenumber_cm⁻¹": 845, "degeneracy": 1, "lies": "14% above the host's phonon bands", "motion": "It mainly stretches N#2–Al#1.", "shares_of_its_kinetic_energy": {"N#2": 0.75, "Al#1": 0.18}, "moves_for_a_longest_of_1": {"Al#1": "-0.30 0.13 0.14", "N#2": "0.88 -0.22 -0.42", "N#7": "0.01 0.08 -0.04"}, "changes_of_bonds_with_those_moves": {"Al#1–N#2": 1.34, "Al#1–N#3": -0.13, "Al#1–N#4": -0.12}, "isotopes_in_r²SCAN": [{"change": "¹⁵N in place of ¹⁴N at N#2", "wavenumber_cm⁻¹": 824, "shift_cm⁻¹": -21.0}], "by_method_cm⁻¹": {"r²SCAN": 845, "HSE06": 851}, "methods'_range_as_%_of_their_mean": 0.7}, {"r²SCAN_wavenumber_cm⁻¹": 754, "degeneracy": 1, "lies": "2% above the host's phonon bands, but so near them that the longest longitudinal optical waves, which the cell lacks, may reach it", "motion": "It's mostly a motion of other atoms, with under a tenth of its kinetic energy on Al#1.", "shares_of_its_kinetic_energy": {"N#2": 0.4, "N#6": 0.2, "N#7": 0.15}, "moves_for_a_longest_of_1": {"Al#1": "0.00 0.06 0.04", "N#2": "-0.41 -0.31 -0.85", "N#3": "0.13 -0.03 -0.10", "N#4": "-0.10 -0.15 0.09", "N#5": "-0.08 -0.09 -0.10", "N#6": "-0.25 0.66 0.00", "N#7": "0.23 -0.02 0.57", "Ga#8": "0.01 0.01 0.09", "Ga#9": "0.07 0.03 0.03", "Ga#10": "0.01 -0.06 -0.03", "N#12": "-0.06 0.13 -0.04"}, "changes_of_bonds_with_those_moves": {"Al#1–N#2": 0.14}, "by_method_cm⁻¹": {"r²SCAN": 754, "HSE06": 761}, "methods'_range_as_%_of_their_mean": 1.0}, {"r²SCAN_wavenumber_cm⁻¹": 457, "degeneracy": 1, "lies": "in the gap between the host's phonon bands, from 342 to 538 cm⁻¹", "shares_of_its_kinetic_energy": {"N#2": 0.35, "Al#1": 0.27, "Ga#9": 0.09, "Ga#8": 0.08, "N#6": 0.03, "N#4": 0.02, "N#3": 0.02}, "moves_for_a_longest_of_1": {"Al#1": "-0.46 0.38 0.18", "N#2": "-0.36 -0.80 0.48", "N#3": "-0.23 0.08 0.01", "N#4": "-0.14 0.12 0.16", "N#5": "0.01 0.15 -0.05", "N#6": "-0.01 0.00 -0.29", "N#7": "-0.18 0.10 0.08", "Ga#8": "0.03 0.01 -0.21", "Ga#9": "0.20 0.10 0.05", "Ga#10": "0.01 0.05 0.04", "N#12": "0.05 0.07 0.00"}, "changes_of_bonds_with_those_moves": {"Al#1–N#2": 0.45, "Al#1–N#5": -0.17}, "direction_of_Al#1's_move": "74° from the c axis", "isotopes_in_r²SCAN": [{"change": "¹⁵N in place of ¹⁴N at N#2", "wavenumber_cm⁻¹": 451, "shift_cm⁻¹": -5.4}], "by_method_cm⁻¹": {"r²SCAN": 457, "HSE06": 461}, "methods'_range_as_%_of_their_mean": 1.0}, {"r²SCAN_wavenumber_cm⁻¹": 397, "degeneracy": 1, "lies": "in the gap between the host's phonon bands, from 342 to 538 cm⁻¹", "shares_of_its_kinetic_energy": {"Al#1": 0.52, "N#3": 0.08, "Ga#11": 0.08, "N#5": 0.03}, "moves_for_a_longest_of_1": {"Al#1": "0.69 0.70 0.16", "N#2": "0.14 -0.19 0.03", "N#3": "0.42 0.29 0.20", "N#4": "0.12 0.09 0.12", "N#5": "0.13 0.31 -0.06", "Ga#9": "-0.12 0.00 -0.01", "Ga#10": "-0.04 0.02 -0.03", "Ga#11": "-0.06 -0.23 0.04", "N#12": "0.09 -0.02 0.01"}, "changes_of_bonds_with_those_moves": {"Al#1–N#3": 0.4, "Al#1–N#5": -0.29}, "direction_of_Al#1's_move": "81° from the c axis"}, {"r²SCAN_wavenumber_cm⁻¹": 391, "degeneracy": 1, "lies": "in the gap between the host's phonon bands, from 342 to 538 cm⁻¹", "shares_of_its_kinetic_energy": {"Al#1": 0.33, "N#7": 0.12, "Ga#10": 0.08, "N#6": 0.06, "N#4": 0.05}, "moves_for_a_longest_of_1": {"Al#1": "-0.04 0.27 -0.96", "N#2": "0.10 -0.30 0.01", "N#3": "-0.09 -0.01 -0.21", "N#4": "-0.05 0.04 -0.52", "N#5": "0.03 0.24 -0.24", "N#6": "0.03 -0.02 0.59", "N#7": "-0.69 0.37 0.29", "Ga#8": "-0.07 0.07 0.08", "Ga#10": "0.15 -0.26 0.07", "N#12": "0.05 0.03 0.02"}, "changes_of_bonds_with_those_moves": {"Al#1–N#4": 0.44, "Al#1–N#5": -0.25}, "direction_of_Al#1's_move": "16° from the c axis"}], "modes_above_the_bands_on_the_defect's_other_atoms": [{"r²SCAN_wavenumber_cm⁻¹": 782, "atom_with_the_largest_share": "N (56%), 5.0 Å from the nearest light atom, with Ga at 1.86 Å, Ga at 1.86 Å and Ga at 1.86 Å"}, {"r²SCAN_wavenumber_cm⁻¹": 781, "atom_with_the_largest_share": "N (57%), 3.8 Å from the nearest light atom, with Ga at 1.85 Å, Ga at 1.86 Å and Ga at 1.86 Å"}, {"r²SCAN_wavenumber_cm⁻¹": 768, "atom_with_the_largest_share": "N (38%), 3.8 Å from the nearest light atom, with Ga at 1.85 Å, Ga at 1.86 Å and Ga at 1.86 Å"}, {"r²SCAN_wavenumber_cm⁻¹": 763, "atom_with_the_largest_share": "N (43%), 5.0 Å from the nearest light atom, with Ga at 1.86 Å, Ga at 1.86 Å and Ga at 1.86 Å"}], "light_atoms_in_r²SCAN": [{"atom": "Al#1", "neighbours_Å": {"N#2": 1.802, "N#3": 1.902, "N#4": 1.909, "N#5": 1.917}, "principal_axes": [{"axis": "-0.88 0.28 0.38", "force_constant_eV/Å²": 27.0, "own_wavenumber_cm⁻¹": 521, "quartiles_cm⁻¹": [290, 460, 650]}, {"axis": "0.48 0.48 0.74", "force_constant_eV/Å²": 20.2, "own_wavenumber_cm⁻¹": 452, "quartiles_cm⁻¹": [390, 400, 560]}, {"axis": "-0.02 -0.83 0.55", "force_constant_eV/Å²": 18.2, "own_wavenumber_cm⁻¹": 428, "quartiles_cm⁻¹": [290, 390, 460]}]}], "bonds_by_method_Å": {"Al#1–N#2": {"r²SCAN": 1.802, "HSE06": 1.799}}, "host_crystal": {"primitive_cell_Å": ["3.1839 0.0000 0.0000", "-1.5920 2.7574 0.0000", "0.0000 0.0000 5.1846"], "supercell_matrices": {"72 sites": [[-2, 1, 1], [2, -1, 1], [3, 3, 1]]}}, "run_times": ["r²SCAN relaxation, force constants and local modes, in VASP, in the small cell (71 atoms): 19,297 s on 16 vCPUs (AMD EPYC).", "HSE06 relaxation and displacements, in VASP, in the small cell (71 atoms): 5,848 s on 32 vCPUs (Intel Xeon).", "PBEsol relaxation and displacements, in VASP, in the small cell (71 atoms): 1,780 s on 16 vCPUs (Intel Xeon).", "RPBE relaxation and displacements, in VASP, in the small cell (71 atoms): 2,188 s on 16 vCPUs (AMD EPYC).", "r²SCAN single point at another spin, in VASP, in the small cell (71 atoms): 279 s on 16 vCPUs (AMD EPYC)."]}